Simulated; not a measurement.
{"formula": "MgSnTeO6", "space_group": "P321", "property": "effective masses", "method": {"name": "r²SCAN without spin–orbit coupling or phonons, as the bare bands' conductivity masses, averaged over each edge's carriers at 300 K", "program": "The DFT code and BoltzTraP2 26.3.1", "known_error": "We have no test on bands as narrow as its holes', whose masses depend strongly on the functional, and whose real carriers often hop as small polarons, while in our tests the electrons' masses of 12 semiconductors were 8% off HSE06's."}, "notes": ["A carrier's mass is the harmonic mean over directions.", "The distance to the next band is the least at one k-point, among the states within 0.1 eV of the edge.", "Values are capped at 50 mₑ. A heavier mass is only rough, and the interpolation's noise can make it far too light.", "Coordinates of k are in the reciprocal axes of the conventional cell.", "The remaining notes are on the crystal's structure and ground state.", "The gap in r²SCAN is typically 20 to 30% too narrow, by our tests."], "structure": {"cell": {"a": 8.748, "c": 4.696}, "sites": [["Mg", "3e", 0.3669, 0, 0], ["Sn", "3f", 0.6979, 0, 0.5], ["Te", "1a", 0, 0, 0], ["Te", "2d", "1/3", "2/3", 0.4879], ["O", "6g", 0.0937, 0.2105, 0.2246], ["O", "6g", 0.1227, 0.5845, 0.2639], ["O", "6g", 0.2211, 0.454, 0.7173]], "relaxed_in": "r²SCAN", "starting_structure": "a guess, made by putting other elements into another crystal's structure, and relaxing or resizing it with learned potentials"}, "values": {"electron_mass_mₑ": 0.35, "electron_masses_by_direction_mₑ": {"in the ab plane": 0.33, "along c": 0.39}, "electron_density_of_states_mass_mₑ": 0.34, "effective_density_of_conduction_states_at_300_K_per_cm3": 5e+18, "conduction_bottom_at": "Γ", "distance_to_the_next_conduction_band_eV": 1.93, "hole_mass_mₑ": 8.6, "hole_masses_by_direction_mₑ": {"in the ab plane": "over 50", "along c": 3.1}, "hole_density_of_states_mass_mₑ": 22, "effective_density_of_valence_states_at_300_K_per_cm3": 2.6e+21, "valence_top_at": "near k = (0, 0, 0.26)", "distance_to_the_next_valence_band_eV": 0.0}, "ground_state": {"method": "r²SCAN", "program": "dft", "energy_above_hull_meV_per_atom": 0, "magnetic_order": "none"}, "notes_on_the_results": {"notes": ["The valence band comes within 0.02 eV of its top at a point near k = (0.04, 0.37, 0.33) too.", "Holes, whose edge lies at a point near k = (0, 0, 0.26): 77 mₑ in the ab plane and 3.10 along c, with a harmonic mean of 8.60. Their band comes within 0.02 eV of that edge at a point near k = (0.04, 0.37, 0.33). Their density-of-states mass, with all bands and valleys, is 21.8 mₑ. At the edge's own wavevector, the next band lies 0.04 eV lower. Among the states within 0.1 eV of the edge, that vertical distance falls to zero."]}, "run_times": {"this_property": ["r²SCAN single point with band energies, 6 runs (27 atoms, 36 k-points): from 16 s (bands at 44 k-points) to 2.2 min (bands at 320 k-points) on 16 vCPUs, summing to 5.7 min.", "r²SCAN single point with band energies (27 atoms, 36 k-points, bands at 1 k-point): 21 s on 4 vCPUs (AMD EPYC).", "BoltzTraP2, band interpolation and Boltzmann transport (27 atoms, 8 bands, 477 irreducible k-points): 21 s on 4 vCPUs (AMD EPYC).", "Together these used 94 vCPU-minutes."]}}